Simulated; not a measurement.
{"property": "nucleation of a metal on a surface: a small cluster, flat against heaped", "metal": "Mn", "atoms": 2, "substrate": "bare Si(100), with buckled dimers (p(2×2))", "series": ["Mn clusters on bare Si(100), with buckled dimers (p(2×2)), by the number of atoms", "Clusters of 2 atoms on bare Si(100), with buckled dimers (p(2×2)), by the metal", "Clusters of 2 Mn atoms, by the substrate"], "slab": "The slab was cut from the bulk crystal, with 7 atomic layers and an H-capped back. The lowest 2 layers and their H are held. Its cell has 72 atoms. The p(2×2) buckling stands in for the real face's closely related c(4×2).", "method": "Plane-wave PAW DFT, with a dipole correction, a 2×2 k-mesh shifted off Γ and 0.03 eV of Gaussian smearing, from which the energies are extrapolated to none. r²SCAN+rVV10 (cutoff 510 eV) chose the structures. PBEsol (510 eV) and rev-vdW-DF2 (510 eV) relaxed those again wherever they give a value, with no wider search. All are on r²SCAN+rVV10's lattice. HSE06+D3(BJ) (510 eV) gives single points on r²SCAN+rVV10's structures. In the DFT code each final energy had a search for lower electronic states with collinear spins, which doesn't try every magnetic order. There is no spin–orbit, zero-point or thermal term, and no vibrations were calculated. The free atom is in each method's lowest state, which needn't be the real atom's.", "search": "The learned potentials PET-MAD-S v1.6.0 and PET-OMat-S v1.0.0 (with D3) and a third one relaxed 406 random, grown and altered starts, some of them as deep as the lone adatom, and any that split or came within 4.3 Å of its periodic image was dropped. r²SCAN+rVV10 at 450 eV on a 1×1 k-mesh shifted off Γ began to relax 25 of their low structures, and went on with 8, of which 4 had the full settings. A potential also chose some of the relaxations' steps, but every structure here ends on DFT's own forces (at most 0.06 eV/Å, or 0.08 in the other relaxed methods). HSE06+D3(BJ)'s values for the lone adatom are from another structure, which another search had chosen, and which is 0.84 eV lower in that method. The lone adatom was relaxed from a structure that another search had found.", "definitions": "A cluster is heaped if an atom sits on top of others, or stands over 1.2 Å above one and clearly further from the slab, so an upright one counts. Any other is called flat, and can be tilted, puckered or even three-dimensional. Either may be a saddle. One under which a bond of the slab has parted counts apart, as reacted. Reactions, alloying and defects weren't searched for. But for their difference, the energies are of the lower of flat and heaped, and a positive binding is a gain.", "known_errors": "This method missed our own marks against measurements. In r²SCAN+rVV10, dimers' binding on metals had a median error of 47% (0.09 eV; always guessing the measured median gives 34%), too strong in 6 of 14, with the right sign in 10 of 11 changes over 0.1 eV. Lone atoms' binding, nearly all on metals, had a median error of 26% (0.53 eV; always guessing the measured median gives 15%), too strong in 21 of 26, with the right sign in 48 of 62 changes over 0.1 eV. Whether the flat cluster of six is the lower gave the observed wetting in 50 of 59 pairs, and wrongly said 'wets' in 9 and 'does not wet' in 0, while guessing that metals alone are wetted gets 50. No nitride, silica or passivated face was among these. A search of twice the effort from another seed, on 25 random pairs of this sort, ended over 0.1 eV lower for 8 of 129 structures and as much higher for 1 (by at most 1.2 eV, or 11% of that one's binding against free atoms). It found 6 forms that the first hadn't, and missed 3. With a denser mesh (and a metal one layer thicker) or a wider sheet, the binding per atom of 12 clusters of four against free atoms moved by at most 0.09 eV (2%). Heaped less flat moved by at most 0.11 eV (10% of its mean size), but for one case whose new search missed the lowest heap, by 2.0 eV.", "doubts": ["Some of these results are doubtful; see the notes after them."], "note": "Its heaped form reaches 2.7 Å deeper than the flat one, into the surface or a hollow of it, and so isn't a mound on top.", "energies_eV": {"heaped less flat, for the whole cluster (positive if flat is lower)": {"r²SCAN+rVV10": 0.8, "PBEsol": 0.54, "rev-vdW-DF2": 0.65, "HSE06+D3(BJ)": 1.02}, "binding per atom, against lone adatoms": {"r²SCAN+rVV10": -0.24, "PBEsol": -1.66, "rev-vdW-DF2": -1.0, "HSE06+D3(BJ)": 0.36}, "binding of the last atom, against a lone adatom": {"r²SCAN+rVV10": -0.48, "PBEsol": -3.32, "rev-vdW-DF2": -1.99, "HSE06+D3(BJ)": 0.73}, "binding per atom, against free atoms": {"r²SCAN+rVV10": 3.11, "PBEsol": 3.44, "rev-vdW-DF2": 2.95, "HSE06+D3(BJ)": 2.66}}, "agreement_on_the_sign": {"heaped less flat, for the whole cluster (positive if flat is lower)": "all 4 methods agree", "binding per atom, against lone adatoms": "the methods disagree"}, "reacted_over_the_lowest_intact_in_r²SCAN+rVV10_eV": -0.08, "structures_in_r²SCAN+rVV10": {"surface_cell_ang": [[10.87, 0.0], [0.0, 10.87]], "flat": {"shape": "a line", "raised_atoms": 0, "distances_between_neighbours_ang": [2.85], "each_atom's_nearest_in_the_slab_ang": ["Si 2.42, Si 2.43", "Si 2.42, Si 2.43"], "heights_over_the_clean_slab's_highest_atom_but_H_ang": [1.23, 1.22], "largest_move_of_a_slab_atom_but_H_ang": 0.54, "bader_charge_e": 1.04, "atoms'_Hirshfeld_moments_muB": [4.5, -4.5], "moment_of_the_cell_muB": 0.0, "highest_filled_and_lowest_empty_level_on_the_mesh_from_the_vacuum_eV": [-4.7, -3.94], "binding_within_the_cluster_lifted_off_and_frozen_eV": 0.48, "binding_of_that_frozen_cluster_to_the_slab_eV": 5.74, "distance_to_its_periodic_image_ang": 9.0, "atoms_from_its_middle_ang": ["Mn 1.04 -0.97 0.00", "Mn -1.04 0.97 0.00"], "nearest_slab_atoms_ang": ["Si -2.23 -0.50 -1.52", "Si 2.26 0.47 -1.52", "Si 0.51 2.14 -1.46", "Si -0.48 -2.17 -1.47", "Si -1.26 1.25 -2.82", "Si 1.29 -1.28 -2.81"]}, "heaped": {"shape": "a line", "raised_atoms": 1, "distances_between_neighbours_ang": [2.58], "each_atom's_nearest_in_the_slab_ang": ["Si 2.58, Si 2.60", "Si 2.46, Si 2.46, Si 2.60, Si 2.67, Si 2.74, Si 2.74"], "heights_over_the_clean_slab's_highest_atom_but_H_ang": [1.1, -1.48], "largest_move_of_a_slab_atom_but_H_ang": 0.88, "bader_charge_e": 1.22, "atoms'_Hirshfeld_moments_muB": [4.6, 3.7], "moment_of_the_cell_muB": 8.0, "highest_filled_and_lowest_empty_level_on_the_mesh_from_the_vacuum_eV": [-4.75, -4.16], "binding_within_the_cluster_lifted_off_and_frozen_eV": 0.61, "binding_of_that_frozen_cluster_to_the_slab_eV": 4.81, "distance_to_its_periodic_image_ang": 10.9, "atoms_from_its_middle_ang": ["Mn 0.04 -0.04 1.29", "Mn -0.04 0.04 -1.29"], "nearest_slab_atoms_ang": ["Si 1.49 1.43 -2.62", "Si -1.43 -1.49 -2.62", "Si 1.67 -1.67 0.14", "Si -1.59 1.59 0.11", "Si 0.02 -0.02 -3.96", "Si -0.01 2.78 -1.29", "Si -2.78 0.01 -1.29", "Si 2.79 -0.12 -1.33", "Si 0.12 -2.79 -1.33"]}, "reacted": {"shape": "a line", "distances_between_neighbours_ang": [2.84], "each_atom's_nearest_in_the_slab_ang": ["Si 2.36, Si 2.38, Si 2.43, Si 2.47, Si 2.53, Si 2.53", "Si 2.40, Si 2.48, Si 2.51, Si 2.53, Si 2.68, Si 2.72"], "heights_over_the_clean_slab's_highest_atom_but_H_ang": [-1.99, -3.82], "slab_bonds_parted": {"Si–Si": 1}, "largest_move_of_a_slab_atom_but_H_ang": 0.91, "atoms'_Hirshfeld_moments_muB": [2.5, 3.3], "moment_of_the_cell_muB": 6.0, "highest_filled_and_lowest_empty_level_on_the_mesh_from_the_vacuum_eV": [-4.95, -4.58], "distance_to_its_periodic_image_ang": 8.9, "atoms_from_its_middle_ang": ["Mn -1.08 0.03 0.92", "Mn 1.08 -0.03 -0.92"], "nearest_slab_atoms_ang": ["Si -1.34 -0.03 -1.43", "Si 0.46 1.80 0.52", "Si -2.76 -1.40 -0.11", "Si 1.21 -0.31 1.74", "Si 2.73 -1.48 0.30", "Si 0.02 -1.48 -2.69", "Si -0.56 -1.02 3.15", "Si -1.58 2.42 1.58", "Si -2.33 0.72 3.01", "Si -1.33 -2.56 1.48", "Si 2.74 1.27 -2.64", "Si 1.37 -2.80 -1.20", "Si 1.38 2.74 -1.41", "Si -3.95 -0.13 1.49", "Si 4.07 -0.07 -1.16", "Si 1.35 -0.06 -4.02"]}}, "states_in_HSE06+D3(BJ)": {"flat": {"moment_of_the_cell_muB": 0.0, "highest_filled_and_lowest_empty_level_on_the_mesh_from_the_vacuum_eV": [-4.75, -3.64]}, "heaped": {"moment_of_the_cell_muB": 8.0, "highest_filled_and_lowest_empty_level_on_the_mesh_from_the_vacuum_eV": [-4.78, -3.91]}, "clean slab": {"band_edges_from_the_vacuum_on_a_2x2_mesh_through_Gamma_eV": [-5.52, -4.79]}, "D3's_part_of_heaped_less_flat_which_can_jump_with_coordination_eV": -0.2}, "lone_adatom": {"binding_against_the_free_atom_eV": {"r²SCAN+rVV10": 3.35, "PBEsol": 5.1, "rev-vdW-DF2": 3.95, "HSE06+D3(BJ)": 2.3}, "in_r²SCAN+rVV10": {"each_atom's_nearest_in_the_slab_ang": ["Si 2.24, Si 2.40, Si 2.40, Si 2.53, Si 2.56, Si 2.56"], "heights_over_the_clean_slab's_highest_atom_but_H_ang": [-1.96], "largest_move_of_a_slab_atom_but_H_ang": 1.06, "atoms'_Hirshfeld_moments_muB": [1.7], "moment_of_the_cell_muB": 1.0, "highest_filled_and_lowest_empty_level_on_the_mesh_from_the_vacuum_eV": [-4.83, -4.48]}}, "free_atom's_unpaired_electrons": {"r²SCAN+rVV10": 5.0, "PBEsol": 5.0, "rev-vdW-DF2": 5.0, "HSE06+D3(BJ)": 5.0}, "clean_slab_in_r²SCAN+rVV10": {"band_edges_from_the_vacuum_on_a_2x2_mesh_through_Gamma_eV": [-5.36, -4.98]}, "notes_on_the_results": {"doubts": ["The lone adatom lies 2.0 Å below the slab's highest atom but H, and so in the surface or a hollow of it.", "Under the heaped cluster, a slab atom over 4.5 Å away moved by 0.5 Å, so its energy may include a change of the surface itself.", "An atom of the heaped cluster lies 1.5 Å below the slab's highest atom but H, and so in the surface or a hollow of it.", "In r²SCAN+rVV10 the lone adatom has sunk into the surface, while 2 of the 2 atoms of the cluster that the energies use lie over 1.5 Å higher. So its bindings against lone adatoms include the cost of bringing those up, and don't say how atoms bind when they meet on top of the surface.", "With 2 Mn a reacted structure lies lower in r²SCAN+rVV10, so the intact ones that the energies use are only metastable.", "The program questioned the state or energy of the lone adatom in HSE06+D3(BJ) (dispersion_reference_change), the flat cluster in HSE06+D3(BJ) (dispersion_reference_change), the heaped cluster in HSE06+D3(BJ) (dispersion_reference_change) and the clean slab in HSE06+D3(BJ) (dispersion_reference_change)."]}, "run_times": ["relaxations with a learned potential, and not DFT, 5 runs (73 to 74 atoms): 1 to 10 s each on one shared H100.", "search for a cluster's structures on the learned potential PET-MAD-S v1.6.0, 2 runs (73 to 74 atoms): 367 s each on 8 vCPUs (AMD EPYC, Intel Xeon).", "search for a cluster's structures on the learned potential PET-OMat-S v1.0.0, 2 runs (73 to 74 atoms): 176 to 215 s each on 8 vCPUs (AMD EPYC, Intel Xeon).", "r²SCAN+rVV10 points of a first look at a cluster, in the DFT code, 13 runs (73 to 74 atoms): 78 to 267 s each on 8 vCPUs (AMD EPYC, AMD EPYC 9755, Intel Xeon).", "r²SCAN+rVV10 points of a first look at a cluster (first steps chosen on PET-MAD-S v1.6.0, corrected to them), in the DFT code, 4 runs (73 to 74 atoms): 104 to 171 s each on 8 vCPUs (AMD EPYC, AMD EPYC 9755).", "r²SCAN+rVV10 points of a first look at a cluster (first steps chosen on PET-OMat-S v1.0.0, corrected to them), in the DFT code, 4 runs (73 to 74 atoms): 119 to 218 s each on 8 vCPUs (AMD EPYC 9755).", "r²SCAN+rVV10 points that relax a cluster (first steps chosen on PET-OMat-S v1.0.0, corrected to them), in the DFT code, 3 runs (73 to 74 atoms): 61 to 191 s each on 8 vCPUs (AMD EPYC).", "r²SCAN+rVV10 points that relax a cluster, in the DFT code, 4 runs (73 to 74 atoms): 24 to 102 s each on 8 vCPUs (AMD EPYC, AMD EPYC 9755).", "r²SCAN+rVV10 points that relax a cluster, with the search for lower states (first steps chosen on PET-OMat-S v1.0.0, corrected to them), in the DFT code, 2 runs (74 atoms): 287 to 1,121 s each on 16 vCPUs (AMD EPYC).", "r²SCAN+rVV10 points that relax a cluster, with the search for lower states, in the DFT code, 2 runs (73 to 74 atoms): 180 to 596 s each on 16 vCPUs (Intel Xeon).", "search for a cluster's structures at the lone adatom's depth, on the learned potential PET-MAD-S v1.6.0, 2 runs (74 atoms): 63 to 72 s each on 16 vCPUs (Intel Xeon).", "search for a cluster's structures at the lone adatom's depth, on the learned potential PET-OMat-S v1.0.0, 2 runs (74 atoms): 48 to 68 s each on 16 vCPUs (AMD EPYC, Intel Xeon).", "r²SCAN+rVV10 points of a first look at a cluster (first steps chosen on PET-MAD-S v1.6.0, corrected to them), in the DFT code, 5 runs (74 atoms): 22 to 37 s each on one H100.", "r²SCAN+rVV10 points of a first look at a cluster (first steps chosen on PET-OMat-S v1.0.0, corrected to them), in the DFT code, 6 runs (74 atoms): 17 to 46 s each on one H100.", "r²SCAN+rVV10 points that relax a cluster (first steps chosen on PET-OMat-S v1.0.0, corrected to them), in the DFT code, 2 runs (74 atoms): 17 to 20 s each on one H100.", "r²SCAN+rVV10 points that relax a cluster (first steps chosen on PET-MAD-S v1.6.0, corrected to them), in the DFT code, 2 runs (74 atoms): 28 to 40 s each on one H100.", "r²SCAN+rVV10 points that relax a cluster, with the search for lower states (first steps chosen on PET-OMat-S v1.0.0, corrected to them), in the DFT code (74 atoms): 32 s on one H100.", "PBEsol points that relax a cluster, with the search for lower states (first steps chosen on PET-OMat-S v1.0.0, corrected to them), in the DFT code (74 atoms): 167 s on 16 vCPUs (Intel Xeon).", "rev-vdW-DF2 points that relax a cluster, with the search for lower states (first steps chosen on PET-OMat-S v1.0.0, corrected to them), in the DFT code (74 atoms): 186 s on 16 vCPUs (AMD EPYC).", "HSE06+D3(BJ) single point of a cluster on its slab, with the search for lower states, in the DFT code, 4 runs (73 to 74 atoms): 27 to 54 s each on one H100.", "r²SCAN+rVV10 single points of a cluster lifted off its slab, with the search for lower states, in the DFT code, 2 runs (2 atoms): 289 to 311 s each on 8 vCPUs (Intel Xeon).", "PBEsol points that relax a cluster, with the search for lower states, in the DFT code, 2 runs (73 to 74 atoms): 229 to 402 s each on 16 vCPUs (Intel Xeon).", "rev-vdW-DF2 points that relax a cluster, with the search for lower states, in the DFT code, 2 runs (73 to 74 atoms): 160 to 194 s each on 16 vCPUs (AMD EPYC).", "r²SCAN+rVV10 relaxation of a clean slab (72 atoms): 71 s on 16 vCPUs (AMD EPYC).", "test of whether clusters break a slab's bonds, on the learned potential PET-MAD-S v1.6.0 (76 atoms): 116 s on 4 vCPUs (AMD EPYC).", "test of whether clusters break a slab's bonds, on the learned potential PET-OMat-S v1.0.0 (76 atoms): 80 s on 4 vCPUs (AMD EPYC).", "drawing of a cluster's random starts, 14 runs (73 to 78 atoms): 2 to 4 s each on 4 vCPUs (AMD EPYC, Intel Xeon).", "PBEsol relaxation of a clean slab, 2 runs (72 atoms): 16 to 53 s each on 16 vCPUs (AMD EPYC).", "rev-vdW-DF2 relaxation of a clean slab, 2 runs (72 atoms): 32 to 65 s each on 16 vCPUs (AMD EPYC).", "r²SCAN+rVV10 points that relax a cluster, with the search for lower states, in the DFT code, 2 runs (73 atoms): 34 to 61 s each on one H100.", "PBEsol points that relax a cluster, with the search for lower states, in the DFT code (73 atoms): 20 s on one H100.", "rev-vdW-DF2 points that relax a cluster, with the search for lower states, in the DFT code, 2 runs (73 atoms): 25 to 80 s each on one H100.", "r²SCAN+rVV10 single point of a clean slab, with the search for lower states, in the DFT code (72 atoms): 67 s on 16 vCPUs (AMD EPYC).", "r²SCAN+rVV10 states of a free atom in the DFT code (1 atoms): 39 s on 8 vCPUs (AMD EPYC).", "r²SCAN+rVV10 single point of a clean slab, for its band edges, in the DFT code (72 atoms): 10 s on one H200.", "PBEsol single point of a clean slab, with the search for lower states, in the DFT code (72 atoms): 50 s on 16 vCPUs (AMD EPYC).", "PBEsol states of a free atom in the DFT code (1 atoms): 24 s on 8 vCPUs (Intel Xeon).", "rev-vdW-DF2 single point of a clean slab, with the search for lower states, in the DFT code (72 atoms): 58 s on 16 vCPUs (AMD EPYC).", "rev-vdW-DF2 states of a free atom in the DFT code (1 atoms): 78 s on 8 vCPUs (Intel Xeon).", "HSE06+D3(BJ) single point of a clean slab, with the search for lower states, in the DFT code (72 atoms): 29 s on one H100.", "HSE06+D3(BJ) states of a free atom in the DFT code (1 atoms): 58 s on 8 vCPUs (Intel Xeon).", "HSE06+D3(BJ) single point of a clean slab, for its band edges, in the DFT code (72 atoms): 12 s on one H200."]}